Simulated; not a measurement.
{"subject": "Segregation of Pd to the Σ11 (113)[1-10] symmetric tilt boundary of Cu (fcc)", "series": ["Guests at the Σ11 (113)[1-10] symmetric tilt boundary of Cu (fcc), in which the guest changes", "Pd at the grain boundaries of Cu (fcc), in which the boundary changes", "Pd at the Σ11 (113)[1-10] symmetric tilt boundary of fcc metals, in which the host changes"], "method": "Plane-wave PAW r²SCAN, at a cutoff of 450 eV, with no spin–orbit coupling, zero-point energy or entropy. The periodic cell has 176 sites and one guest for every 0.85 nm² of the boundary, 9.8 Å from its images. Its size is fixed, and its second boundary, whose atoms are held, is 12.0 Å away. The learned potential PET-MAD proposed forms at the boundary from 19 starts. r²SCAN relaxed 4 of those forms, mostly the likeliest to be lowest. The perfect crystal, in a cell of 108 sites, was searched likewise. The starts had the guest both on sites and in holes, and an atom that it replaces goes to the perfect crystal. A guest beside a vacancy wasn't tried, and a large one may lie lower there. Relaxations ran to 0.015 eV/Å, looser than the program's default, on 4 k-points with a Gaussian smearing of 0.25 eV. Each energy is a single point on 30 k-points, at a smearing of 0.15 eV, with a search for lower electronic states, extrapolated to no smearing. In those the program solves a few k-points and interpolates to the rest, which isn't its default, and the search's trials take a coarser mesh. The other cells' meshes are about as dense. The other methods are such single points on r²SCAN's lowest structures, scaled to their own volume of Cu: PBEsol (360 eV, lengths × 0.9964) and RPBE (360 eV, lengths × 1.0269). Neighbours are an element's atoms up to 1.25 times as far as its nearest. A segregation energy is a form's energy less that of the guest's lowest form in the perfect crystal, so a negative one means that the boundary binds it. Whether the guest would dissolve or precipitate isn't tested.", "known_errors": "In our tests on 14 cases in metals, twice the area moved the lowest segregation energy by 0.04 eV on average (6% of the mean size, and at most 0.20 eV), and the change in the work of separation by 0.05 eV on average (5% of the mean size, and at most 0.39 eV). Harder searches on other potentials found a form over 0.05 eV lower, in the bulk or at the boundary, in none of 40 random cases, and on the faces in 1 of 40.", "lab_check": "This sort missed its lab check, of segregation energies in metals. Differences between guests' enthalpies in one metal were off by 0.43 eV, or 139% of their measured size. The median of three of our higher-energy boundaries stood for a polycrystal. Ours is the lowest site's energy at 0 K, while a measurement is made hot, and averages over many sites.", "clean_boundary": {"method": "r²SCAN", "crystal": "fcc", "sigma": 11, "disorientation_deg": 50.48, "energy_J_m2": 0.348, "excess_volume_A": 0.14, "work_of_separation_J_m2": 3.36, "roomiest_hole_radius_A": 1.92, "roomiest_hole_radius_in_the_bulk_A": 1.79, "repeat_in_coincidence_cells": 1, "found_by": "A search of 2,376 trials on interatomic potentials, ranked by the learned PET-MAD, varied the grains' slide, the boundary's number of atoms and its repeat, at the crystal's composition. r²SCAN relaxed the lowest candidates, and this is the lowest of those that ended soundly, or the simplest that ties with it."}, "in_the_perfect_crystal": [{"form": "in place of Cu", "r²SCAN": {"site_without_the_guest": {"neighbours": "12 Cu at a mean 2.53 Å", "Voronoi_volume_A3": 11.4}, "guest_to_neighbours_A": {"Cu": [2.57, 2.57, 2.57, 2.57, 2.57, 2.57, 2.57, 2.57, 2.57, 2.57, 2.57, 2.57]}, "guest_Voronoi_volume_A3": 12.0, "largest_move_of_the_host_A": 0.04, "guest_Bader_charge_e": -0.41}}], "at_the_boundary": [{"form": "in place of Cu, on the plane (the roomiest site)", "such_places_per_nm2": 9.43, "r²SCAN": {"site_without_the_guest": {"neighbours": "12 Cu at a mean 2.57 Å", "Voronoi_volume_A3": 12.1}, "guest_to_neighbours_A": {"Cu": [2.58, 2.58, 2.59, 2.59, 2.6, 2.6, 2.6, 2.61, 2.64, 2.64, 2.64, 2.64]}, "guest_Voronoi_volume_A3": 12.7, "largest_move_of_the_host_A": 0.08, "guest_Bader_charge_e": -0.4, "segregation_energy_eV": -0.13}}, {"form": "in place of Cu, 1.2 Å from the plane", "such_places_per_nm2": 18.87, "r²SCAN": {"site_without_the_guest": {"neighbours": "11 Cu at a mean 2.52 Å", "Voronoi_volume_A3": 11.8}, "guest_to_neighbours_A": {"Cu": [2.45, 2.56, 2.56, 2.56, 2.57, 2.58, 2.58, 2.58, 2.6, 2.63, 2.63]}, "guest_Voronoi_volume_A3": 12.6, "largest_move_of_the_host_A": 0.1, "guest_Bader_charge_e": -0.39, "segregation_energy_eV": -0.02}}, {"form": "in place of Cu, 2.2 Å from the plane", "such_places_per_nm2": 18.87, "r²SCAN": {"site_without_the_guest": {"neighbours": "12 Cu at a mean 2.53 Å", "Voronoi_volume_A3": 11.5}, "guest_to_neighbours_A": {"Cu": [2.54, 2.56, 2.56, 2.57, 2.57, 2.58, 2.59, 2.59, 2.59, 2.59, 2.6, 2.6]}, "guest_Voronoi_volume_A3": 12.1, "largest_move_of_the_host_A": 0.07, "guest_Bader_charge_e": -0.42, "segregation_energy_eV": -0.01}}, {"form": "in place of Cu, 3.3 Å from the plane (the tightest site)", "such_places_per_nm2": 18.87, "r²SCAN": {"site_without_the_guest": {"neighbours": "12 Cu at a mean 2.52 Å", "Voronoi_volume_A3": 11.4}, "guest_to_neighbours_A": {"Cu": [2.56, 2.56, 2.56, 2.56, 2.56, 2.57, 2.57, 2.57, 2.57, 2.59, 2.59, 2.59]}, "guest_Voronoi_volume_A3": 12.0, "largest_move_of_the_host_A": 0.07, "guest_Bader_charge_e": -0.42, "segregation_energy_eV": 0.04}}], "lowest_form": {"segregation_energy_eV": {"r²SCAN": -0.13, "PBEsol": -0.12, "RPBE": -0.1}, "agreement": "The methods agree on the sign. In r²SCAN, PBEsol and RPBE the boundary binds the guest. They span 0.03 eV, or 23% of the largest."}, "cohesion": {"method": "The cell is parted at the weakest cut that was found for the clean boundary (others may be as weak) by 13 Å of vacuum, with a dipole correction, and relaxed. The change in the work of separation is the guest's energy on the faces less that in its lowest form at the boundary (Rice and Wang's measure), so a positive one strengthens it and a negative one embrittles it. This is ideal brittle parting, with no plasticity, and it matters only as far as the guest gathers there. r²SCAN relaxed 3 of the potential's forms on the faces.", "lab_check": "This sort passed its lab check, of the sign of a guest's effect on cohesion in metals. Most of those measurements are loose, and the size of the change is unchecked.", "with_the_guest_in_its_lowest_form_on_or_just_under_either_face": {"form": "in place of Cu, 0.8 Å beneath the outermost plane of a face, though open to the vacuum", "r²SCAN": {"site_without_the_guest": {"neighbours": "10 Cu at a mean 2.52 Å", "Voronoi_volume_A3": 14.7}, "guest_to_neighbours_A": {"Cu": [2.52, 2.53, 2.53, 2.57, 2.58, 2.6, 2.61, 2.65, 2.66, 2.66]}, "largest_move_of_the_host_A": 0.12, "guest_Bader_charge_e": -0.38, "change_in_work_function_eV": 0.02, "segregation_energy_eV": -0.12}, "change_in_work_of_separation_eV_per_guest": {"r²SCAN": 0.01, "PBEsol": 0.04, "RPBE": 0.03}, "at_this_coverage": {"r²SCAN": {"J_m2": 0.0, "percent_of_the_clean_work": 0.1}}, "agreement": "In r²SCAN, PBEsol and RPBE the value is within 0.05 eV of zero."}, "with_the_guest_left_where_that_cut_finds_it": {"form": "in place of Cu, 0.1 Å beyond the outermost plane of a face", "r²SCAN": {"site_without_the_guest": {"neighbours": "7 Cu at a mean 2.48 Å"}, "guest_to_neighbours_A": {"Cu": [2.53, 2.57, 2.57, 2.57, 2.57, 2.58, 2.58]}, "largest_move_of_the_host_A": 0.08, "guest_Bader_charge_e": -0.34, "change_in_work_function_eV": 0.03, "segregation_energy_eV": -0.08}, "change_in_work_of_separation_eV_per_guest": {"r²SCAN": 0.05, "PBEsol": 0.13, "RPBE": 0.07}, "at_this_coverage": {"r²SCAN": {"J_m2": 0.01, "percent_of_the_clean_work": 0.3}}, "agreement": "In PBEsol and RPBE it raises the work of this parting, which isn't the easiest. In r²SCAN the value is within 0.05 eV of zero. They span 0.08 eV, or 62% of the largest."}}, "structure": {"about": "The lowest form at the boundary, relaxed in r²SCAN, in Å, from the guest outwards. The boundary is normal to z.", "cell": [[5.057, -8.386, 0.0], [5.057, 8.386, 0.0], [0.0, 0.0, 24.006]], "atoms": "Pd 0.00 0.00 0.00; Cu -2.58 0.04 0.00; Cu 2.58 0.04 0.00; Cu -0.01 -2.29 -1.21; Cu 0.00 -2.29 1.21; Cu 1.27 -0.33 -2.24; Cu 1.27 -0.33 2.24; Cu -1.29 -0.33 2.24; Cu -1.29 -0.33 -2.24; Cu 1.27 1.97 -1.20; Cu 1.28 1.97 1.20; Cu -1.28 1.97 1.20; Cu -1.29 1.97 -1.20; Cu 2.52 -2.24 -1.20; Cu 2.52 -2.24 1.20; Cu -2.53 -2.24 1.20; Cu -2.53 -2.24 -1.20; Cu -0.01 1.58 -3.32; Cu -0.01 1.58 3.32; Cu 1.27 -4.17 0.00; Cu -1.27 -4.17 0.00; Cu 3.79 -0.32 -2.21; Cu 3.79 -0.32 2.21; Cu -3.80 -0.32 2.21; Cu -3.81 -0.32 -2.21; Cu 1.26 4.23 0.00; Cu -1.27 4.23 0.00; Cu 1.25 -2.62 -3.34; Cu 1.26 -2.62 3.34; Cu 3.79 1.95 -1.20; Cu -1.27 -2.62 3.34; Cu -1.28 -2.62 -3.34; Cu 3.80 1.95 1.20; Cu -3.80 1.95 1.20; Cu -3.81 1.95 -1.20; Cu -0.01 -0.71 4.39; Cu -0.02 -0.71 -4.39; Cu -0.01 3.87 -2.20; Cu 0.00 3.87 2.20; Cu 2.52 1.58 -3.33; Cu 2.52 1.58 3.33; Cu -2.54 1.58 3.33; Cu -2.55 1.58 -3.33; Cu -0.01 -4.53 -2.22; Cu 0.00 -4.53 2.22; Cu 2.52 -0.70 -4.39; Cu 2.52 -0.70 4.39; Cu -2.55 -0.70 4.39; Cu -2.55 -0.70 -4.39; Cu 2.52 3.87 -2.21; Cu 2.53 3.87 2.21; Cu -2.54 3.87 2.21; Cu -2.54 3.87 -2.21; Cu 1.25 3.49 -4.37; Cu 1.25 3.49 4.37; Cu -1.28 3.49 4.37; Cu -1.28 3.49 -4.37; Cu 1.24 1.20 -5.47; Cu 1.25 1.20 5.47; Cu -1.28 1.20 5.47; Cu -1.28 1.20 -5.47; Cu -0.02 -3.00 -5.48; Cu -0.02 -3.00 5.48; Cu -0.01 6.15 -1.20; Cu 0.00 6.15 1.20; Cu 1.25 -4.90 -4.38; Cu 1.25 -4.90 4.38; Cu -1.28 -4.90 4.38; Cu -1.28 -4.90 -4.38; Cu 2.51 -3.00 -5.48; Cu 2.51 -3.00 5.48; Cu 1.24 -1.09 6.54; Cu 1.24 -1.09 -6.54; Cu -2.55 -3.00 5.48; Cu -2.55 -3.00 -5.48; Cu -1.29 -1.09 6.54; Cu -1.29 -1.09 -6.54; Cu 3.78 1.20 -5.48; Cu 3.78 1.20 5.48; Cu 1.25 5.77 -3.33; Cu -3.81 1.20 5.48; Cu 1.26 5.77 3.33; Cu -3.81 1.20 -5.48; Cu -1.27 5.77 3.33; Cu -1.28 5.77 -3.33; Cu -0.02 3.10 6.53; Cu -0.02 3.10 -6.53; Cu -0.01 -6.81 3.34; Cu -0.01 -6.81 -3.34; Cu 3.77 -1.09 -6.54; Cu 3.77 -1.09 6.54; Cu -3.81 -1.09 6.54; Cu -3.82 -1.09 -6.54; Cu 2.50 3.10 -6.53; Cu 2.51 3.10 6.53; Cu -2.55 3.10 6.53; Cu -2.55 3.10 -6.53; Cu -0.02 0.81 -7.63; Cu -0.02 0.81 7.63; Cu -0.02 5.39 -5.48; Cu -0.02 5.39 5.48; Cu 2.50 0.81 -7.63; Cu 2.50 0.81 7.63; Cu -2.55 0.81 7.63; Cu -2.55 0.81 -7.63; Cu 0.00 -8.35 0.00; Cu -0.02 -5.28 6.54; Cu -0.02 -5.28 -6.54; Cu 1.24 -3.38 -7.63; Cu 1.24 -3.38 7.63; Cu -1.29 -3.38 7.63; Cu -1.29 -3.38 -7.63; Cu -0.03 -1.47 8.68; Cu -0.03 -1.47 -8.68; Cu -0.02 7.68 -4.38; Cu -0.01 7.68 4.38; Cu 2.50 -1.47 8.68; Cu 2.50 -1.47 -8.68; Cu -2.56 -1.47 8.68; Cu -2.56 -1.47 -8.68; Cu 1.24 2.72 8.68; Cu 1.24 2.72 -8.68; Cu -1.29 2.72 8.68; Cu -1.29 2.72 -8.68; Cu 1.24 5.00 -7.63; Cu 1.24 5.00 7.63; Cu -1.29 5.00 -7.63; Cu -1.29 5.00 7.63; Cu 1.23 0.43 9.80; Cu 1.23 0.43 -9.80; Cu -1.29 0.43 9.80; Cu -1.29 0.43 -9.80; Cu 1.24 -5.66 -8.68; Cu 1.24 -5.66 8.68; Cu -1.29 -5.66 -8.68; Cu -1.29 -5.66 8.68; Cu -0.03 -3.76 9.80; Cu -0.03 -3.76 -9.80; Cu 3.76 0.43 9.80; Cu 3.76 0.43 -9.80; Cu -3.82 0.43 9.80; Cu -3.82 0.43 -9.80; Cu -0.02 -7.57 -7.64; Cu -0.02 -7.57 7.64; Cu 2.50 -3.76 9.80; Cu 2.50 -3.76 -9.80; Cu -2.56 -3.76 9.80; Cu -2.56 -3.76 -9.80; Cu -0.03 4.62 9.80; Cu -0.03 4.62 -9.80; Cu 1.23 -1.84 10.81; Cu 1.23 -1.84 -10.81; Cu -1.30 -1.84 10.81; Cu -1.30 -1.84 -10.81; Cu -0.03 2.35 10.81; Cu -0.03 2.35 -10.81; Cu -0.03 6.91 8.68; Cu -0.03 6.91 -8.68; Cu 2.50 2.35 10.81; Cu 2.50 2.35 -10.81; Cu -2.56 2.35 10.81; Cu -2.56 2.35 -10.81; Cu 3.76 -1.84 10.81; Cu 3.76 -1.84 -10.81; Cu -3.83 -1.84 10.81; Cu -3.83 -1.84 -10.81; Cu -0.03 0.07 12.00; Cu 2.50 0.07 12.00; Cu -2.56 0.07 12.00; Cu -0.03 -6.04 10.81; Cu -0.03 -6.04 -10.81; Cu 1.23 -4.12 12.00; Cu -1.30 -4.12 12.00; Cu 1.23 4.27 12.00; Cu -1.30 4.27 12.00; Cu -0.03 -8.31 12.00"}, "run_times": ["relaxations with the learned potential PET-MAD, which propose the guest's sites, 3 runs (108 to 176 atoms): 156 to 248 s each on 16 vCPUs (AMD EPYC, Intel Xeon).", "r²SCAN relaxation, 5 runs (108 to 176 atoms): 95 to 581 s each on 8 vCPUs (AMD EPYC, Intel Xeon).", "r²SCAN single point, with a search for lower electronic states, in the DFT code, 7 runs (108 to 176 atoms): 354 to 1,989 s each on 16 vCPUs (AMD EPYC, Intel Xeon).", "PBEsol stresses of the perfect crystal, for its lattice, in the DFT code (1 atoms): 4 s on 16 vCPUs (AMD EPYC).", "PBEsol single point, with a search for lower electronic states, in the DFT code, 2 runs (108 atoms): 319 to 755 s each on 8 vCPUs (AMD EPYC, AMD EPYC 9755).", "RPBE stresses of the perfect crystal, for its lattice, in the DFT code (1 atoms): 5 s on 16 vCPUs (AMD EPYC).", "RPBE single point, with a search for lower electronic states, in the DFT code, 2 runs (108 atoms): 466 to 731 s each on 8 vCPUs (AMD EPYC, Intel Xeon).", "r²SCAN relaxation, 6 runs (176 atoms): 108 to 447 s each on 16 vCPUs (AMD EPYC, Intel Xeon).", "PBEsol single point, with a search for lower electronic states, in the DFT code, 3 runs (176 atoms): 31 to 43 s each on one H100.", "PBEsol single point, with a search for lower electronic states, in the DFT code (176 atoms): 531 s on 16 vCPUs (AMD EPYC).", "RPBE single point, with a search for lower electronic states, in the DFT code, 3 runs (176 atoms): 32 to 38 s each on one H100.", "RPBE single point, with a search for lower electronic states, in the DFT code (176 atoms): 399 s on 16 vCPUs (AMD EPYC).", "r²SCAN relaxation, 4 runs (176 atoms): 12 to 14 s each on one H100.", "r²SCAN single point, with a search for lower electronic states, in the DFT code, 3 runs (176 atoms): 77 to 91 s each on one H100.", "PBEsol single point, with a search for lower electronic states, in the DFT code (176 atoms): 33 s on one H200.", "RPBE single point, with a search for lower electronic states, in the DFT code (176 atoms): 33 s on one H200."]}